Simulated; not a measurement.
{"formula": "Mn2Pd3Ge", "space_group": "C2/m", "property": "magnetic ground state among collinear orders", "method": {"name": "r²SCAN", "program": "dft", "known_error": "On metals of V to Ni other than oxides and halides in our tests, it told rightly whether a magnet has a net moment or is an antiferromagnet in 82 of 96, made strong magnets' net moments 14% too large on average, and gave moments to 13 of 22 that have no magnetic order. Its competing phases and elements may have used any of our builds. Put on one zero, their energies agreed within 0.13 meV per atom in nine of ten, but about one magnetic run in fifty ended in another state."}, "notes": ["The moments are spins alone, and a site's is that within a sphere whose radius is about 0.4 of its atom's shortest bond.", "A label such as Mn2 counts that element's sites, in the structure's order.", "Plain r²SCAN's moments in the antiferromagnetic metals that we tested were about right where the measured ones are large, but 1 to 2 μB too high where those are about 2 μB or less. Plain r²SCAN also gives moments, small or large, to many metals that have no magnetic order.", "r²SCAN's large moments on Mn made several metals' volumes over 5% too large in our tests."], "caution": "Some of these results are doubtful; see the notes after them.", "structure": {"cell": {"a": 8.072, "b": 4.109, "c": 10.867, "beta": 99.41}, "sites": [["Mn", "2a", 0, 0, 0], ["Mn", "2c", 0, 0, 0.5], ["Mn", "4i", 0.3388, 0, 0.3385], ["Pd", "4i", 0.0079, 0, 0.2498], ["Pd", "4i", 0.3297, 0, 0.5848], ["Pd", "4i", 0.3329, 0, 0.0871], ["Ge", "4i", 0.3292, 0, 0.8343]], "relaxed_in": "r²SCAN", "starting_structure": "a guess, made by putting other elements into another crystal's structure, and relaxing or resizing it with learned potentials"}, "values": {"magnetic_order": "antiferromagnetic", "kind_of_order_is_decided_in_this_method": true, "net_moment_μB_per_formula_unit": 0.0, "site_moments_μB": {"Mn2": [4.14, -4.14], "Mn1": [4.11, -4.11], "Mn3": [4.1, -4.1], "Pd1": [0.04, -0.04], "Pd3": [0.08, -0.08], "Pd2": [0.03, -0.03]}, "list_of_orders": [{"order": "spins opposed in all of the Mn2–Mn3 pairs at 3.09 Å, none of the Mn1–Mn3 pairs at 4.41 Å and all of the Mn1–Mn2 pairs at 5.37 Å", "energy_meV_per_magnetic_atom": -29}, {"order": "spins opposed in all of the Mn2–Mn3 pairs at 3.09 Å, all of the Mn1–Mn3 pairs at 4.41 Å and none of the Mn1–Mn2 pairs at 5.37 Å", "energy_meV_per_magnetic_atom": -3.7}, {"order": "spins opposed in half of the Mn2–Mn3 pairs at 3.09 Å, half of the Mn1–Mn3 pairs at 4.41 Å and all of the Mn1–Mn2 pairs at 5.37 Å", "energy_meV_per_magnetic_atom": -2.0}, {"order": "parallel spins", "energy_meV_per_magnetic_atom": 0}, {"order": "the ground state's order (spins opposed in 2/3 of the Mn2–Mn3 pairs at 3.09 Å, 1/3 of the Mn1–Mn3 pairs at 4.41 Å and all of the Mn1–Mn2 pairs at 5.37 Å)", "energy_meV_per_magnetic_atom": 3.0}]}, "ground_state": {"method": "r²SCAN", "program": "dft", "energy_above_hull_meV_per_atom": 56}, "notes_on_the_results": {"notes": ["By their coarse meshes of k-points, the list's energies can be several meV off.", "The crystal's relaxation began in space group P-3m1 with 12 atoms in the primitive cell, and didn't keep that symmetry.", "Spins are opposed in all of the Mn2–Mn3 pairs at 2.87 Å and in none at 3.48 Å.", "This is the lowest state found from ten collinear starts. The list's distances and energies, per Mn, are from rougher runs with fewer k-points, on the structure relaxed from parallel spins. With the two compared states relaxed and with the full k-points, this state lies 41 meV per Mn below parallel spins. The order that is lowest in the list ends 4.7 meV per Mn above this one. The list leaves out further states, from +1.1 up.", "This order ends lower than in the list, after a relaxation that strains the crystal by up to 11.6% and shifts atoms by up to 0.06 Å."]}}